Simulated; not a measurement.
{"title": "Diffusion of V through NbSi₂, as an interstitial", "series": ["Guests in NbSi₂, between the sites", "V in silicides, between the sites"], "method": "Plane-wave PAW DFT in our DFT code, in a neutral periodic cell of the ideal crystal, of fixed size, at 0 K, with no zero-point energy or spin–orbit coupling. The learned potential PET-OMat-S 1.0 proposed starting structures, and gives none of the values. r²SCAN relaxed them with quicker settings: a 2×2×2 k-mesh, a smearing of 0.2 eV, coarser grids, larger cores for a host's late metals, and plane waves that fade out around 390 eV. r²SCAN's energies are single points at those structures, on a 5×5×5 mesh (interpolated from a coarser one) with that cutoff at 390 eV and a search for lower electronic and magnetic states, and are extrapolated from a smearing of 0.1 eV to none. PBEsol, RPBE and optB86b-vdW gave single points on the coarse mesh, with spin only where r²SCAN has moments and with those structures stretched to each one's own lattice, and take r²SCAN's correction for the mesh.", "search": "The potential found 13 forms and tried 49 paths between them. r²SCAN then made 20 relaxations, screened the saddles that could matter by single points, and made 7 climbing-image elastic bands, from bent starts. No saddle's vibrations were calculated. The search lets the guest push out a host atom that stays near, but adds no other defect to the ideal crystal. This is diffusion through the perfect lattice, while in a real film grain boundaries are often much faster.", "definitions": "The migration barrier is the highest saddle of the lowest path found on which the guest can travel without end, over the defect's lowest form. The highest saddle over the guest's own element is the solution energy plus the barrier. The guest comes from body-centred cubic V. A relaxation volume is by how much the defect would swell the crystal at a fixed shape (which the bulk modulus also assumes), and directions are on the conventional cell's three axes.", "known_errors": "Interstitials' barriers in compounds haven't been checked against measurements. In tests, a final mesh 1.6 times as dense moved 9 barriers by 0.01 eV on average (0.4% of their size, and 0.03 eV at most), and 21 vacancies' formation energies by 0.03 eV on average (1.4% of their size, and 0.13 eV at most). Cells of twice the size moved 14 barriers by 0.09 eV on average (3.0% of their size, and 0.39 eV at most), and 12 vacancies' formation energies by 0.07 eV on average (2.3% of their size, and 0.29 eV at most). VASP in our DFT code's place moved 7 barriers by 0.01 eV on average (0.3% of their size, and 0.02 eV at most), and 4 vacancies' formation energies by 0.01 eV on average (0.3% of their size, and 0.02 eV at most). The search can miss a lower path or form. Of 53 routes that a test searched again, twice as hard and with other potentials, 4 ended with a saddle or a resting form over 0.1 eV lower, and 2 with one that much higher, by up to 23% of the barrier. ", "host": {"name": "NbSi₂", "structure": "CrSi₂ type", "space_group": "P6_222 (180)", "r²SCAN lattice constants, Å": [4.795, 4.795, 6.582], "r²SCAN bulk modulus, GPa": 185, "supercell": "162 sites, at least 13.16 Å from their images", "formation energy, eV per atom": {"r²SCAN": -0.54, "PBEsol": -0.66, "RPBE": -0.53, "optB86b-vdW": -0.53}, "r²SCAN mean Bader charges, e": {"Nb": 0.9, "Si": -0.45}, "r²SCAN chemical potentials, in eV from the pure elements'": {"Nb-rich": {"Nb": 0.0, "Si": -0.8}, "Si-rich": {"Nb": -1.61, "Si": 0.0}}}, "values": {"migration barrier, eV": {"r²SCAN": 1.1, "PBEsol": 1.06, "RPBE": 1.06, "optB86b-vdW": 1.13}, "solution energy, eV": {"r²SCAN": 3.31, "PBEsol": 3.45, "RPBE": 3.25, "optB86b-vdW": 3.21}, "highest saddle over the guest's own element, eV": {"r²SCAN": 4.4, "PBEsol": 4.51, "RPBE": 4.31, "optB86b-vdW": 4.34}, "directions": "That barrier is for travel in all three dimensions.", "agreement": "r²SCAN, PBEsol, RPBE and optB86b-vdW put the migration barrier from 1.06 to 1.13 eV, a spread of 6% of r²SCAN's value."}, "rates": {"about": "Each is log₁₀ of a rate in s⁻¹, as ν exp(−E/kT) with that functional's energy. ν is 4.2 THz, the frequency in a sine-shaped well of the limiting hop's r²SCAN height, length and mass. That leaves out the entropy and the number of equivalent hops, which can add two or more decades, and an error of 0.1 eV is 0.75 decades at 400 °C.", "one interstitial's passages over the highest saddle": {"100 °C": {"r²SCAN": -2.2, "PBEsol": -1.7, "RPBE": -1.7, "optB86b-vdW": -2.7}, "400 °C": {"r²SCAN": 4.4, "PBEsol": 4.7, "RPBE": 4.7, "optB86b-vdW": 4.2}, "800 °C": {"r²SCAN": 7.5, "PBEsol": 7.6, "RPBE": 7.6, "optB86b-vdW": 7.3}}}, "the lowest form, in r²SCAN": {"form": "The guest lies off the sites, 1.74 Å from the nearest.", "guest's nearest atoms' distances, Å": {"Si": [2.19, 2.19, 2.23, 2.23], "Nb": [2.55, 2.55, 2.8, 2.8]}, "guest's Bader charge, e": 0.16, "guest's Bader volume, Å³": 10.6, "guest's moment, μB": 0.0, "relaxation volume, Å³": 19.5, "atoms around the guest (x y z from it, Å)": "Si -1.64 0.53 1.35; Si 1.64 0.53 -1.35; Si -1.51 -0.99 -1.30; Si 1.51 -0.99 1.30; Nb 1.29 1.92 1.07; Nb -1.29 1.92 -1.07; Nb 1.25 -2.25 -1.08; Nb -1.25 -2.25 1.08; Nb 0.01 -0.16 -3.26; Nb -0.01 -0.16 3.27"}, "the highest saddle, in r²SCAN": {"on a hop in which": "the guest moves 1.65 Å and an atom of Si moves 1.0 Å", "guest's nearest atoms' distances, Å": {"Si": [2.28, 2.33, 2.34, 2.67, 2.94], "Nb": [2.43, 2.78, 2.81]}, "guest's moment, μB": 0.66, "relaxation volume, Å³": 17.9, "atoms around the guest (x y z from it, Å)": "Si 1.41 -1.39 1.14; Si -1.11 -0.04 -2.05; Si 0.30 2.29 0.37; Nb -2.30 0.75 0.27; Si 1.41 1.27 -1.88; Nb 1.46 -1.42 -1.89; Nb 2.70 0.71 0.35; Si -0.91 1.32 2.46; Si -2.10 -2.10 0.26; Nb -0.90 -1.39 2.49; Si 1.41 0.26 2.71; Nb -0.98 2.70 -1.88"}, "path": {"about": "Energies here are r²SCAN's with the quicker settings, over form A, which is the lowest with the final ones. These hops can be repeated without end, and each round advances the guest by 2.19 Å along [0 0 1] on average.", "forms": {"A": {"energy, eV": 0.0, "form": "The guest lies off the sites, 1.74 Å from the nearest."}, "B": {"energy, eV": 0.49, "form": "The guest lies off the sites, 1.29 Å from the nearest. Empty or shared sites: Si (1.3 Å from the guest), Si (1.3 Å from the guest). An atom of Si lies off the sites, 2.25 Å from the guest. An atom of Si lies off the sites, 2.25 Å from the guest."}, "C": {"energy, eV": 0.5, "form": "The guest lies off the sites, 1.32 Å from the nearest. Empty or shared sites: Si (1.3 Å from the guest), Si (1.3 Å from the guest). An atom of Si lies off the sites, 2.15 Å from the guest. An atom of Si lies off the sites, 2.15 Å from the guest."}}, "hops": [{"from": "A", "to": "B", "in which": "the guest moves 1.14 Å and an atom of Si moves 1.0 Å", "top, eV": 0.81}, {"from": "B", "to": "C", "in which": "the guest moves 1.65 Å and an atom of Si moves 1.0 Å", "top, eV": 1.11}, {"from": "C", "to": "B", "in which": "the guest moves 1.65 Å and an atom of Si moves 1.0 Å", "top, eV": 1.11}, {"from": "B", "to": "A", "in which": "the guest moves 1.14 Å and an atom of Si moves 1.0 Å", "top, eV": 0.81}]}, "run_times": ["r²SCAN relaxation of the perfect supercell, in our DFT code (162 atoms): 75 s on 16 vCPUs (AMD EPYC).", "r²SCAN single points at the full cutoff, on the fine mesh with a search for lower electronic states, and on the coarse mesh, in our DFT code, 4 runs (162 to 163 atoms): 30 to 46 s each on one H100.", "single points in PBEsol, RPBE, optB86b-vdW, in our DFT code, 2 runs (162 to 163 atoms): 15 to 47 s each on one H100.", "relaxations of a reference crystal or molecule in each functional, in our DFT code, 8 runs (1 to 9 atoms): 5 to 38 s each on 8 vCPUs (AMD EPYC).", "a search for forms and paths with the learned potential PET-OMat-S 1.0, which only proposes structures (163 atoms): 582 s on 8 vCPUs (Intel Xeon).", "a stretch of the search for the lowest path, which is many r²SCAN relaxations and elastic bands, in our DFT code (163 atoms): 1,092 s on one H100."]}